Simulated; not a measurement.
{"material": "Pm-3m MgAu(111) on P-3m1 Pr₂O₃(0001)", "family": "metals on semiconductors and insulators", "design": {"substrate": "Pr2O3", "film": "MgAu", "fit": 1}, "method": "One abrupt interface between two stoichiometric slabs in vacuum, at 0 K, with the film strained to the substrate. Indices are on the axes of each space group's standard setting. Each crystal was relaxed beforehand in r²SCAN+rVV10 in VASP. The learned potential PET-MAD ranked its faces and endings, and with D3 chose the arrangement, and but for magnetic metals and some other magnets set the film's thinning and inner displacements and each slab's far face, which DFT holds as they are. r²SCAN+rVV10 in our DFT code (PAW, 480 eV, dipole correction) relaxed up to 6 Å on each side of the interface, and the same atoms of each slab alone, for up to three pairs of endings. The values are those of the pair with the highest work of separation less the cost of its two cuts, which is the potential's less what the bare slabs gain in DFT. Band edges are those of the unstrained bulk crystals in HSE06, plus any spin–orbit shift from r²SCAN in VASP, lined up by the atoms' potentials in each slab's middle, and followed to the interface along any field there.", "check_against_measurements": {"summary": "The barriers were compared with published measurements on 249 pairs, whatever face was measured and with a pair's two barriers related by its measured gap, and were 0.45 eV off for electrons and 0.53 for holes (root mean square), with the largest misses on wide gaps. Their differences between two substrates under one metal beat predicting none, though for electrons only narrowly without the gaps of over 5 eV, but those between two metals on one substrate didn't: they were 0.44 eV off against 0.38, though 70% of those measured at 0.2 eV or more had the right sign. The works were compared with those of 62 pairs, mostly from liquid drops on ceramics or glass and then raised by 28% (the median by which the solid metals' calculated surface energies exceed their liquids' measured surface tensions), and were 0.76 J/m² too high on average, most of all on nitrides, SiC and diamond, and their differences were worse than predicting none (1.04 against 0.54 J/m²). The dipole is unchecked. Where two metals' barriers were calculated to differ by 0.65 eV or more, the measured difference was typically a third of that, so a ranking of metals is the calculation's, and may not hold in real contacts. The 25 electron barriers that were calculated at 0.6 eV or less, with 1.5 eV or more for holes, were 0.5 eV too low on average. About a fifth of the library was added after this comparison: most of its magnets, ordered alloys and semimetals, every crystal of over 24 atoms, and those with Pr, Nd or a noble gas. Eleven electron barriers with those metals, seven of them Cr's, were then 0.77 eV off, or 0.43 without Cr on BN, which was 2.2 eV too low. Three more were stopped unfinished.", "properties": {"electron barrier": {"bar": "missed, with an error in a change of substrate of 0.63 eV, against a bar of 0.40 and 1.31 for predicting no change", "least_change_taken_as_resolved": "0.65 eV"}, "hole barrier": {"bar": "missed, with an error in a change of substrate of 0.80 eV, against a bar of 0.40 and 1.71 for predicting no change", "least_change_taken_as_resolved": "0.8 eV"}}, "failed": {"a barrier's change between two metals on one substrate": "an error of 0.44 eV, against a bar of 0.40 and 0.38 for predicting no change", "work of separation": "an error in a change of 1.04 J/m², against a bar of 0.45 and 0.54 for predicting no change"}}, "known_limit": "Against measurements of liquid metals on crystals with a gap, this method's works of separation did worse than predicting no change. They are those of ideal, clean faces, and can be many times the measured ones, above all on diamond, SiC and nitrides.", "warnings": ["The 4f electrons of Pr are held in the core, as for a trivalent atom, by pslibrary's PAW files with an added f projector that was set by agreement with VASP.", "In real Pr₂O₃, 4f levels can lie inside this gap, which may then be narrower by over 1 eV, with a higher valence edge, and neither code has them.", "Nothing tests how far the two crystals would react in time, or whether this interface could be grown. Other faces, endings or oxygen contents can give very different values."], "substrate": {"formula": "Pr2O3", "space_group": "P-3m1", "lattice_lengths_A": [3.882, 3.882, 6.031], "face": "(0001)", "cells_in_the_ending": 1, "outer_planes_before_relaxing": "O, Pr at 0.6 Å, O at 2.1 Å", "on_the_relaxed_bare_face": "each element's outermost atom lies at a depth of 0.0 Å for O and 0.6 Å for Pr", "hse06_gap_eV": 5.2, "r2scan_rvv10_gap_without_spin_orbit_coupling_eV": 4.14, "spin_orbit_coupling_included": true, "bare_ionisation_energy_eV": 6.63, "bare_electron_affinity_eV": 1.43}, "film": {"formula": "MgAu", "space_group": "Pm-3m", "lattice_lengths_A": [3.253, 3.253, 3.253], "face": "(111)", "cells_in_the_ending": 1, "outer_planes_before_relaxing": "Mg, Au at 0.9 Å, Mg at 1.9 Å, Au at 2.8 Å", "on_the_relaxed_bare_face": "each element's outermost atom lies at a depth of 0.0 Å for Mg and 0.9 Å for Au", "note": "The lattice lengths are the unstrained crystal's, and the bare levels the strained film's.", "bare_work_function_eV": 3.45}, "fit": "3 cells of MgAu(111) on 4 of Pr₂O₃(0001), with [11-2] along [11-20], in 52.2 Å² and 102 atoms; the film is strained by −2.6% and −2.6% in the plane and +2.1% along its normal", "values": {"electron_barrier_eV": 1.63, "hole_barrier_eV": 3.57, "work_of_separation_J_per_m2": 1.25, "shortest_distance_across_A": 2.0, "interface_dipole_eV": 0.39}, "standard_errors": {}, "definitions": {"electron_barrier_eV": "The substrate's conduction edge less the Fermi level.", "hole_barrier_eV": "The Fermi level less the substrate's valence edge.", "work_of_separation_J_per_m2": "The energy to part the interface into two relaxed slabs, with the film still strained.", "shortest_distance_across_A": "The shortest distance between an atom of the substrate and one of the film.", "interface_dipole_eV": "How far joining raises the film's levels against the substrate's, from where a common vacuum level puts them."}, "search": ["the learned potential PET-MAD, with D3's dispersion, relaxed 32 placings of 2 pairs of endings, and has a work of separation of 1.33 J/m² for this one", "Pr₂O₃ ends, before relaxing and in one cell of its face, in O, Pr at 0.6 Å, O at 2.1 Å", "MgAu ends, before relaxing and in one cell of its face, in Mg, Au at 0.9 Å, Mg at 1.9 Å, Au at 2.8 Å", "the potential has no spin, and was given La in place of Pr"], "other_endings": ["in the same DFT with MgAu ending in Au, Mg at 0.9 Å, Au at 1.9 Å, Mg at 2.8 Å, which ranks 0.36 J/m² behind: electron barrier 2.02 eV, hole barrier 3.17 eV, dipole +0.93 eV and work of separation 0.88 J/m², with a bare work function of 4.38 eV for MgAu and Mg–O nearest across (its joined cell's furthest atom, of Mg, moved 0.84 Å)"], "bonding": "shortest distance across 2.00 Å (Mg–O, the film's atom first); contacts within 1.17 times their covalent radii and 0.7 Å of both atoms' shortest: Mg–O 5.7 per nm² at 2.00 Å, Au–Pr 7.7 per nm² at 3.49–3.94 Å", "structure": {"cell_A": [[7.764, 0.0, 0.0], [-3.882, 6.723, 0.0], [0.0, 0.0, 44.8]], "symbols": "O Pr O Pr O O Pr O Pr O O Pr O Pr O O Pr O Pr O O Pr O Pr O O Pr O Pr O O Pr O Pr O O Pr O Pr O O Pr O Pr O O Pr O Pr O O Pr O Pr O O Pr O Pr O Au Mg Au Mg Au Mg Au Mg Au Mg Au Mg Au Mg Au Mg Au Mg Au Mg Au Mg Au Mg Au Mg Au Mg Au Mg Au Mg Au Mg Au Mg Au Mg Au Mg Au Mg", "substrate_atoms": 60, "positions_from_the_learned_potential_A": [[-0.0, 2.24, 6.94], [1.94, 1.12, 7.6], [0.0, 0.01, 9.15], [-0.0, 2.24, 10.67], [1.94, 1.12, 11.35], [0.0, 2.24, 13.14], [1.94, 1.12, 13.79], [0.0, 0.0, 15.28], [0.0, 2.24, 16.77], [1.94, 1.12, 17.42], [0.0, 2.24, 19.12], [1.9, 1.16, 19.87], [0.19, 0.34, 21.46], [0.0, 2.24, 22.99], [2.12, 1.32, 23.82], [-1.94, 5.6, 6.94], [-0.0, 4.48, 7.6], [-1.94, 3.37, 9.15], [-1.94, 5.6, 10.67], [0.0, 4.48, 11.35], [-1.94, 5.6, 13.14], [0.0, 4.48, 13.79], [-1.94, 3.36, 15.28], [-1.94, 5.6, 16.77], [0.0, 4.48, 17.42], [-1.97, 5.6, 19.31], [-0.02, 4.43, 19.87], [-1.73, 3.02, 21.47], [-2.04, 5.82, 22.94], [-0.26, 4.53, 23.82], [3.88, 2.24, 6.94], [5.82, 1.12, 7.6], [3.88, 0.01, 9.15], [3.88, 2.24, 10.67], [5.82, 1.12, 11.35], [3.88, 2.24, 13.14], [5.82, 1.12, 13.79], [3.88, -0.0, 15.28], [3.88, 2.24, 16.77], [5.82, 1.12, 17.42], [3.9, 2.26, 19.31], [5.88, 1.13, 19.87], [3.88, 0.0, 21.66], [4.13, 2.21, 22.95], [5.92, 0.86, 23.82], [1.94, 5.6, 6.94], [3.88, 4.48, 7.6], [1.94, 3.37, 9.15], [1.94, 5.6, 10.67], [3.88, 4.48, 11.35], [1.94, 5.6, 13.14], [3.88, 4.48, 13.79], [1.94, 3.36, 15.28], [1.94, 5.6, 16.77], [3.88, 4.48, 17.42], [1.95, 5.58, 19.31], [3.88, 4.48, 19.95], [1.54, 3.36, 21.46], [1.8, 5.41, 22.94], [3.88, 4.48, 22.48], [0.01, 6.72, 37.86], [2.6, 6.72, 37.21], [1.3, 4.48, 36.24], [0.01, 6.72, 35.19], [2.6, 6.72, 34.29], [1.3, 4.48, 33.34], [0.01, 6.72, 32.38], [2.6, 6.72, 31.42], [1.32, 4.48, 30.39], [0.01, 6.72, 29.58], [6.45, 0.07, 28.57], [1.61, 4.49, 27.41], [0.01, 6.72, 26.88], [6.35, 0.33, 25.68], [0.01, 2.24, 37.86], [2.6, 2.24, 37.21], [-2.58, 6.72, 36.24], [0.01, 2.24, 35.19], [2.6, 2.24, 34.29], [-2.58, 6.72, 33.34], [0.01, 2.24, 32.38], [2.6, 2.24, 31.42], [-2.58, 6.69, 30.39], [0.01, 2.23, 29.61], [2.55, 2.17, 28.57], [-2.72, 6.45, 27.42], [0.01, 2.24, 26.89], [2.36, 1.95, 25.68], [3.89, 4.48, 37.86], [-1.29, 4.48, 37.21], [5.18, 2.24, 36.24], [3.89, 4.48, 35.19], [-1.29, 4.48, 34.29], [5.18, 2.24, 33.34], [3.89, 4.48, 32.38], [-1.28, 4.48, 31.42], [5.17, 2.25, 30.38], [3.89, 4.48, 29.51], [-1.21, 4.46, 28.57], [5.01, 2.5, 27.4], [3.89, 4.48, 25.66], [-0.93, 4.42, 25.68]], "relaxed_positions_A": [[-0.0, 2.24, 6.94], [1.94, 1.12, 7.6], [0.0, 0.01, 9.15], [-0.0, 2.24, 10.67], [1.94, 1.12, 11.35], [0.0, 2.24, 13.14], [1.94, 1.12, 13.79], [0.0, 0.0, 15.28], [0.0, 2.24, 16.77], [1.94, 1.12, 17.42], [0.0, 2.24, 19.08], [1.9, 1.17, 19.84], [0.16, 0.33, 21.36], [0.0, 2.24, 22.89], [2.09, 1.33, 23.7], [-1.94, 5.6, 6.94], [-0.0, 4.48, 7.6], [-1.94, 3.37, 9.15], [-1.94, 5.6, 10.67], [0.0, 4.48, 11.35], [-1.94, 5.6, 13.14], [0.0, 4.48, 13.79], [-1.94, 3.36, 15.28], [-1.94, 5.6, 16.77], [0.0, 4.48, 17.42], [-1.97, 5.61, 19.27], [-0.02, 4.42, 19.84], [-1.73, 3.06, 21.36], [-2.03, 5.82, 22.87], [-0.25, 4.5, 23.71], [3.88, 2.24, 6.94], [5.82, 1.12, 7.6], [3.88, 0.01, 9.15], [3.88, 2.24, 10.67], [5.82, 1.12, 11.35], [3.88, 2.24, 13.14], [5.82, 1.12, 13.79], [3.88, 0.0, 15.28], [3.88, 2.24, 16.77], [5.82, 1.12, 17.42], [3.9, 2.26, 19.27], [5.89, 1.13, 19.84], [3.89, -0.0, 21.56], [4.12, 2.2, 22.87], [5.93, 0.89, 23.71], [1.94, 5.6, 6.94], [3.88, 4.48, 7.6], [1.94, 3.37, 9.15], [1.94, 5.6, 10.67], [3.88, 4.48, 11.35], [1.94, 5.6, 13.14], [3.88, 4.48, 13.79], [1.94, 3.36, 15.28], [1.94, 5.6, 16.77], [3.88, 4.48, 17.42], [1.95, 5.58, 19.27], [3.88, 4.48, 19.94], [1.57, 3.33, 21.36], [1.79, 5.41, 22.88], [3.88, 4.48, 22.4], [0.0, 6.72, 37.79], [2.59, 6.72, 37.14], [1.3, 4.48, 36.17], [0.01, 6.72, 35.12], [2.59, 6.72, 34.22], [1.3, 4.48, 33.27], [0.01, 6.72, 32.31], [2.59, 6.72, 31.35], [1.31, 4.49, 30.3], [0.01, 6.72, 29.51], [6.44, 0.09, 28.48], [1.63, 4.5, 27.31], [0.01, 6.73, 26.8], [6.34, 0.36, 25.59], [0.0, 2.23, 37.79], [2.59, 2.24, 37.14], [-2.58, 6.72, 36.17], [0.01, 2.24, 35.12], [2.59, 2.23, 34.22], [-2.58, 6.72, 33.27], [0.01, 2.23, 32.31], [2.59, 2.23, 31.35], [-2.58, 6.69, 30.28], [0.01, 2.23, 29.55], [2.53, 2.16, 28.48], [-2.73, 6.42, 27.31], [0.01, 2.25, 26.83], [2.35, 1.93, 25.59], [3.89, 4.47, 37.79], [-1.29, 4.48, 37.14], [5.18, 2.24, 36.17], [3.89, 4.48, 35.12], [-1.29, 4.48, 34.22], [5.18, 2.23, 33.27], [3.89, 4.47, 32.31], [-1.29, 4.47, 31.35], [5.17, 2.24, 30.3], [3.88, 4.47, 29.43], [-1.18, 4.47, 28.49], [5.0, 2.52, 27.31], [3.89, 4.49, 25.51], [-0.91, 4.43, 25.59]], "largest_force_eV_per_A": 0.025}, "run_times": ["structure search with the learned potential PET-MAD and D3 (102 atoms): 201 s on 16 vCPUs (AMD EPYC).", "r²SCAN+rVV10 potentials and edges of a bulk crystal in our DFT code (5 atoms): 10 s on 16 vCPUs (Intel Xeon).", "HSE06 band edges of a bulk crystal in our DFT code (5 atoms): 28 s on 16 vCPUs (Intel Xeon).", "r²SCAN+rVV10 relaxation of a slab in our DFT code, 5 runs (42 to 102 atoms): 87 to 1,117 s each on 16 vCPUs (AMD EPYC, Intel Xeon).", "r²SCAN+rVV10 single point of a slab in our DFT code, 5 runs (42 to 102 atoms): 50 to 567 s each on 16 vCPUs (AMD EPYC, Intel Xeon)."]}